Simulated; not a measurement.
{"formula": "Na2Mo4O13", "space_group": "P-1", "property": "band gap", "method": {"name": "HSE06, without phonons or spin–orbit coupling, but for the values that name the coupling", "program": "dft", "known_error": "In our tests on 25 oxides of early transition metals to which it gave 2 to 4 eV, HSE06 missed the measured gap, mostly an edge of absorption, by 0.4 eV on average, and was usually too wide."}, "notes": ["Coordinates of k are in the reciprocal axes of the conventional cell."], "structure": {"cell": {"a": 3.993, "b": 8.161, "c": 8.317, "alpha": 95.01, "beta": 103.38, "gamma": 90.88}, "sites": [["Na", "2i", 0.2976, 0.81, 0.5814], ["Mo", "2i", 0.007, 0.867, 0.1759], ["Mo", "2i", 0.1754, 0.474, 0.1956], ["O", "1a", 0, 0, 0], ["O", "2i", 0.004, 0.6552, 0.0061], ["O", "2i", 0.1522, 0.6854, 0.3105], ["O", "2i", 0.1592, 0.0067, 0.3476], ["O", "2i", 0.1752, 0.3425, 0.3469], ["O", "2i", 0.3953, 0.5176, 0.8116], ["O", "2i", 0.4312, 0.1409, 0.837]], "relaxed_in": "r²SCAN", "starting_structure": "a guess, made by putting other elements into another crystal's structure, and relaxing or resizing it with learned potentials"}, "values": {"band_gap_eV": 3.36, "gap_type": "indirect", "valence_top_at": "zone-boundary point k = (0.5, 0, −0.5)", "conduction_bottom_at": "zone-boundary point k = (0, 0.5, 0)", "least_direct_gap_eV": 3.8, "least_direct_gap_at": "Γ", "band_gap_with_spin_orbit_eV": 3.35}, "ground_state": {"method": "r²SCAN", "program": "dft", "energy_above_hull_meV_per_atom": 5, "band_gap_eV": 2.4, "magnetic_order": "none"}, "notes_on_the_results": {"notes": ["The gap with spin–orbit coupling is HSE06's, less the 0.01 eV that the coupling takes from the gap in r²SCAN on this structure."]}, "run_times": {"this_property": ["HSE06 single point with band energies (19 atoms, 48 k-points, bands at 4 k-points): 56 s on 16 vCPUs (Intel Xeon).", "r²SCAN+SOC single point with band energies (19 atoms, 40 k-points, with a search for the band edges over many further k-points): 16 s on 16 vCPUs (Intel Xeon).", "Together these used 19 vCPU-minutes.", "Of these, the runs added for a study of the band edges with spin–orbit coupling (methods run: r²SCAN+SOC) used 4.3 vCPU-minutes.", "A calculation may also rest on runs that weren't added for it."]}}